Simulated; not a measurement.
{"material": "Fm-3m Cu(100) on P-3m1 CaMg₂N₂(0001)", "family": "metals on semiconductors and insulators", "design": {"substrate": "CaMg2N2", "film": "Cu", "fit": 1}, "method": "One abrupt interface between two stoichiometric slabs in vacuum, at 0 K, with the film strained to the substrate. Indices are on the axes of each space group's standard setting. Each crystal was relaxed beforehand in r²SCAN+rVV10 in VASP. The learned potential PET-MAD ranked its faces and endings, and with D3 chose the arrangement, and but for magnetic metals and some other magnets set the film's thinning and inner displacements and each slab's far face, which DFT holds as they are. r²SCAN+rVV10 in our DFT code (PAW, 480 eV, dipole correction) relaxed up to 6 Å on each side of the interface, and the same atoms of each slab alone, for up to three pairs of endings. The values are those of the pair with the highest work of separation less the cost of its two cuts, which is the potential's less what the bare slabs gain in DFT. Band edges are those of the unstrained bulk crystals in HSE06, plus any spin–orbit shift from r²SCAN in VASP, lined up by the atoms' potentials in each slab's middle, and followed to the interface along any field there.", "check_against_measurements": {"summary": "The barriers were compared with published measurements on 249 pairs, whatever face was measured and with a pair's two barriers related by its measured gap, and were 0.45 eV off for electrons and 0.53 for holes (root mean square), with the largest misses on wide gaps. Their differences between two substrates under one metal beat predicting none, though for electrons only narrowly without the gaps of over 5 eV, but those between two metals on one substrate didn't: they were 0.44 eV off against 0.38, though 70% of those measured at 0.2 eV or more had the right sign. The works were compared with those of 62 pairs, mostly from liquid drops on ceramics or glass and then raised by 28% (the median by which the solid metals' calculated surface energies exceed their liquids' measured surface tensions), and were 0.76 J/m² too high on average, most of all on nitrides, SiC and diamond, and their differences were worse than predicting none (1.04 against 0.54 J/m²). The dipole is unchecked. Where two metals' barriers were calculated to differ by 0.65 eV or more, the measured difference was typically a third of that, so a ranking of metals is the calculation's, and may not hold in real contacts. The 25 electron barriers that were calculated at 0.6 eV or less, with 1.5 eV or more for holes, were 0.5 eV too low on average. About a fifth of the library was added after this comparison: most of its magnets, ordered alloys and semimetals, every crystal of over 24 atoms, and those with Pr, Nd or a noble gas. Eleven electron barriers with those metals, seven of them Cr's, were then 0.77 eV off, or 0.43 without Cr on BN, which was 2.2 eV too low. Three more were stopped unfinished.", "properties": {"electron barrier": {"bar": "missed, with an error in a change of substrate of 0.63 eV, against a bar of 0.40 and 1.31 for predicting no change", "least_change_taken_as_resolved": "0.65 eV"}, "hole barrier": {"bar": "missed, with an error in a change of substrate of 0.80 eV, against a bar of 0.40 and 1.71 for predicting no change", "least_change_taken_as_resolved": "0.8 eV"}}, "failed": {"a barrier's change between two metals on one substrate": "an error of 0.44 eV, against a bar of 0.40 and 0.38 for predicting no change", "work of separation": "an error in a change of 1.04 J/m², against a bar of 0.45 and 0.54 for predicting no change"}}, "warnings": ["Nothing tests how far the two crystals would react in time, or whether this interface could be grown. Other faces, endings or oxygen contents can give very different values."], "caution": "Some of these results are doubtful; see the notes after them.", "substrate": {"formula": "CaMg2N2", "space_group": "P-3m1", "lattice_lengths_A": [3.523, 3.523, 6.041], "face": "(0001)", "cells_in_the_ending": 1, "outer_planes_before_relaxing": "Mg, N at 0.6 Å, Ca at 2.2 Å", "on_the_relaxed_bare_face": "each element's outermost atom lies at a depth of 0.0 Å for Mg, 0.6 Å for N and 2.2 Å for Ca", "hse06_gap_eV": 3.31, "r2scan_rvv10_gap_without_spin_orbit_coupling_eV": 2.78, "spin_orbit_coupling_included": false, "bare_ionisation_energy_eV": 3.78, "bare_electron_affinity_eV": 0.47}, "film": {"formula": "Cu", "space_group": "Fm-3m", "lattice_lengths_A": [3.569, 3.569, 3.569], "face": "(100)", "cells_in_the_ending": 1, "outer_planes_before_relaxing": "Cu, Cu at 1.8 Å", "note": "The lattice lengths are the unstrained crystal's, and the bare levels the strained film's.", "bare_work_function_eV": 4.59}, "fit": "5 cells of Cu(100) on 3 of CaMg₂N₂(0001), with [001] along [11-20], in 32.2 Å² and 80 atoms; the film is strained by +2.6% and −1.3% in the plane and −0.6% along its normal", "values": {"electron_barrier_eV": 2.12, "hole_barrier_eV": 1.18, "work_of_separation_J_per_m2": 1.28, "shortest_distance_across_A": 2.19, "interface_dipole_eV": 1.99}, "standard_errors": {}, "definitions": {"electron_barrier_eV": "The substrate's conduction edge less the Fermi level.", "hole_barrier_eV": "The Fermi level less the substrate's valence edge.", "work_of_separation_J_per_m2": "The energy to part the interface into two relaxed slabs, with the film still strained.", "shortest_distance_across_A": "The shortest distance between an atom of the substrate and one of the film.", "interface_dipole_eV": "How far joining raises the film's levels against the substrate's, from where a common vacuum level puts them."}, "search": ["the learned potential PET-MAD, with D3's dispersion, relaxed 32 placings, and has a work of separation of 1.68 J/m² for this one", "CaMg₂N₂ ends, before relaxing and in one cell of its face, in Mg, N at 0.6 Å, Ca at 2.2 Å"], "other_endings": [], "bonding": "shortest distance across 2.19 Å (Cu–N, the film's atom first); contacts within 1.17 times their covalent radii and 0.7 Å of both atoms' shortest: Cu–N 3.1 per nm² at 2.19 Å, Cu–Mg 31.0 per nm² at 2.49–3.11 Å", "structure": {"cell_A": [[3.523, 0.0, 0.0], [-1.762, 9.153, 0.0], [0.0, 0.0, 43.2]], "symbols": "Mg N Ca N Mg Mg N Ca N Mg Mg N Ca N Mg Mg N Ca N Mg Mg N Ca N Mg Mg N Ca N Mg Mg N Ca N Mg Mg N Ca N Mg Mg N Ca N Mg Cu Cu Cu Cu Cu Cu Cu Cu Cu Cu Cu Cu Cu Cu Cu Cu Cu Cu Cu Cu Cu Cu Cu Cu Cu Cu Cu Cu Cu Cu Cu Cu Cu Cu Cu", "substrate_atoms": 45, "positions_from_the_learned_potential_A": [[1.76, 1.02, 7.05], [0.0, 2.04, 7.64], [0.01, 0.0, 9.24], [1.76, 1.02, 10.87], [0.0, 2.03, 11.41], [1.76, 1.02, 13.1], [-0.0, 2.03, 13.66], [0.0, 0.0, 15.28], [1.76, 1.02, 16.9], [-0.0, 2.03, 17.45], [1.76, 1.03, 19.15], [0.0, 2.05, 19.71], [1.76, 9.13, 21.28], [1.76, 1.0, 22.84], [-0.0, 1.91, 23.53], [0.0, 4.07, 7.05], [1.76, 5.09, 7.64], [1.77, 3.06, 9.24], [0.0, 4.07, 10.87], [1.76, 5.09, 11.41], [-0.0, 4.07, 13.1], [1.76, 5.09, 13.66], [1.76, 3.05, 15.28], [-0.0, 4.07, 16.9], [1.76, 5.09, 17.45], [-0.0, 4.06, 19.15], [1.76, 5.07, 19.69], [1.76, 3.04, 21.37], [0.0, 4.02, 23.09], [1.76, 5.17, 23.53], [1.76, 7.12, 7.05], [0.0, 8.14, 7.64], [0.01, 6.11, 9.24], [1.76, 7.12, 10.87], [0.0, 8.14, 11.41], [1.76, 7.12, 13.1], [-0.0, 8.14, 13.66], [-0.0, 6.1, 15.28], [1.76, 7.12, 16.9], [-0.0, 8.14, 17.45], [1.76, 7.12, 19.14], [-0.0, 8.14, 19.66], [-0.0, 6.14, 21.28], [1.76, 7.13, 22.72], [0.0, 8.14, 23.5], [-0.01, 7.13, 36.15], [1.75, 7.13, 34.44], [-0.01, 7.13, 32.68], [1.75, 7.13, 30.94], [-0.01, 7.15, 29.24], [1.75, 7.19, 27.59], [-0.01, 7.07, 25.9], [1.75, 1.64, 36.15], [-0.01, 1.64, 34.44], [1.75, 1.64, 32.68], [-0.01, 1.64, 30.94], [1.75, 1.66, 29.14], [-0.01, 1.68, 27.26], [1.75, 1.52, 25.52], [1.75, 8.96, 36.15], [-0.01, 8.96, 34.44], [1.75, 8.96, 32.68], [-0.01, 8.96, 30.94], [1.75, 9.02, 29.2], [-0.01, 9.02, 27.43], [1.75, 8.85, 25.71], [1.75, 5.3, 36.15], [-0.01, 5.3, 34.44], [1.75, 5.3, 32.68], [-0.01, 5.3, 30.94], [1.75, 5.26, 29.22], [-0.01, 5.22, 27.56], [1.75, 5.4, 26.0], [-0.01, 3.47, 36.15], [1.75, 3.47, 34.44], [-0.01, 3.47, 32.68], [1.75, 3.47, 30.94], [-0.01, 3.41, 29.17], [1.75, 3.39, 27.28], [-0.01, 3.81, 25.28]], "relaxed_positions_A": [[1.76, 1.02, 7.05], [0.0, 2.04, 7.64], [0.01, 0.0, 9.24], [1.76, 1.02, 10.87], [0.0, 2.03, 11.41], [1.76, 1.02, 13.1], [0.0, 2.03, 13.66], [0.0, 0.0, 15.28], [1.76, 1.02, 16.9], [0.0, 2.03, 17.45], [1.76, 1.03, 19.15], [-0.0, 2.04, 19.73], [1.76, 9.13, 21.28], [1.76, 1.0, 22.84], [-0.0, 1.91, 23.53], [0.0, 4.07, 7.05], [1.76, 5.09, 7.64], [1.77, 3.06, 9.24], [0.0, 4.07, 10.87], [1.76, 5.09, 11.41], [0.0, 4.07, 13.1], [1.76, 5.09, 13.66], [1.76, 3.05, 15.28], [0.0, 4.07, 16.9], [1.76, 5.09, 17.45], [-0.0, 4.06, 19.15], [1.76, 5.08, 19.72], [1.76, 3.03, 21.37], [-0.0, 4.02, 23.1], [1.76, 5.17, 23.53], [1.76, 7.12, 7.05], [0.0, 8.14, 7.64], [0.01, 6.11, 9.24], [1.76, 7.12, 10.87], [0.0, 8.14, 11.41], [1.76, 7.12, 13.1], [0.0, 8.14, 13.66], [0.0, 6.1, 15.28], [1.76, 7.12, 16.9], [0.0, 8.14, 17.45], [1.76, 7.12, 19.13], [-0.0, 8.14, 19.68], [-0.0, 6.14, 21.28], [1.76, 7.13, 22.73], [-0.0, 8.13, 23.5], [-0.01, 7.13, 36.19], [1.75, 7.13, 34.49], [-0.01, 7.14, 32.72], [1.75, 7.13, 30.98], [-0.01, 7.15, 29.27], [1.75, 7.19, 27.61], [-0.01, 7.08, 25.92], [1.75, 1.64, 36.19], [-0.01, 1.64, 34.49], [1.75, 1.64, 32.72], [-0.01, 1.64, 30.98], [1.75, 1.66, 29.17], [-0.01, 1.69, 27.28], [1.75, 1.51, 25.53], [1.75, 8.96, 36.19], [-0.01, 8.96, 34.49], [1.75, 8.97, 32.72], [-0.01, 8.97, 30.98], [1.75, 9.04, 29.22], [-0.01, 9.02, 27.46], [1.75, 8.86, 25.74], [1.75, 5.3, 36.19], [-0.01, 5.3, 34.49], [1.75, 5.31, 32.72], [-0.01, 5.3, 30.98], [1.75, 5.26, 29.24], [-0.01, 5.22, 27.56], [1.75, 5.41, 26.0], [-0.01, 3.47, 36.19], [1.75, 3.47, 34.49], [-0.01, 3.47, 32.72], [1.75, 3.47, 30.98], [-0.01, 3.42, 29.19], [1.75, 3.39, 27.3], [-0.01, 3.81, 25.29]], "largest_force_eV_per_A": 0.066}, "notes_on_the_results": {"known_limit": "Against measurements of liquid metals on crystals with a gap, this method's works of separation did worse than predicting no change. They are those of ideal, clean faces, and can be many times the measured ones, above all on diamond, SiC and nitrides. "}, "run_times": ["structure search with the learned potential PET-MAD and D3 (80 atoms): 130 s on 16 vCPUs (AMD EPYC).", "r²SCAN+rVV10 potentials and edges of a bulk crystal in our DFT code (5 atoms): 5 s on 16 vCPUs (AMD EPYC).", "HSE06 band edges of a bulk crystal in our DFT code (5 atoms): 5 s on 16 vCPUs (AMD EPYC).", "r²SCAN+rVV10 relaxation of a slab in our DFT code, 3 runs (35 to 80 atoms): 40 to 124 s each on 16 vCPUs (AMD EPYC, Intel Xeon).", "r²SCAN+rVV10 single point of a slab in our DFT code, 3 runs (35 to 80 atoms): 57 to 321 s each on 16 vCPUs (AMD EPYC)."]}